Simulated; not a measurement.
{"reaction": "Al(CH3)2Cl + SiH(CH3)3 → AlH(CH3)Cl + Si(CH3)4", "what": "Exchange of ligands in the gas: CH3 on Al changes places with H on the Si of SiH(CH3)3.", "about": "One reaction of two uncharged molecules in the gas. The first is a precursor for atomic layer or chemical vapour deposition, a fragment of one or the product of its earlier exchanges, and the other a co-reactant, etchant, by-product or radical that it may meet. Such reactions run where doses overlap, and are only analogues of those on a surface. The reaction was listed by rule, so the same pair may react faster in another way, and its molecules may never have been made. Each is taken as a monomer, though some, such as BH3 and many of Al's, dimerise. Formulas show which atoms are joined, and no multiple bonds.", "method": {"program": "PySCF 2.15.1, in Gaussian basis sets with density fitting. Elements beyond Kr have scalar-relativistic core potentials, and lighter ones no relativity.", "search": "The learned potential OrbMol-v2 searched each molecule's shapes, conformers and spins. It sought the path from random guesses with the bonds half made, and by drawing the free molecules together, and followed each saddle down on both sides. Isomers of one complex are taken to interconvert freely.", "structures": "The lowest few forms of each molecule and the lowest path's saddles were relaxed in ωB97X-D3(BJ), in def2-TZVP with def2-SVP on C and H. So were that path's intermediates, and the reactants' complex and the deepest one where the potential binds them by over 34 kJ/mol, in one whole spin. That functional also gave the harmonic vibrations (by finite differences), the dipoles, the Mayer bond orders and the Hirshfeld charges, whose free atoms are spherical, spin-restricted Hartree–Fock ones.", "energies": "Single points on those structures in def2-TZVPD, with no counterpoise correction. ωB97M-V is the main method, and each molecule has the spin that is lowest in it. Open shells are unrestricted, and so is a singlet saddle, pair's complex or molecule with a partly filled d shell, where ωB97X-D3(BJ) finds that lower. Those states were tested for stability only in that functional, from which the others start. The d⁰ molecules of Cr, Ru and Os were tested too, unless a doubt says otherwise, but are taken as open shells only where all four functionals prefer that by 8 kJ/mol or more, since exact exchange favours it. Other singlet molecules are restricted and untested. r²SCAN has no exact exchange, and usually puts barriers too low. Spin–orbit coupling is left out, but for the levels of free O, OH and halogen atoms, which are from separate first-order PBE0 runs in our DFT code.", "CCSD(T)": "On restricted Hartree–Fock orbitals with a frozen core, in def2-TZVPP, plus MP2's change on going to def2-QZVPP. It isn't extrapolated to a complete basis. Transition metals' outer s and p shells, and the d shells of Ga to Br and In to I, are correlated in these valence bases with no counterpoise correction, which overbinds their saddles and complexes (by up to 26 kJ/mol, or 39%, in a few tests in MP2).", "thermal_terms": "Ideal gases at 1 bar, of rigid rotors with unscaled harmonic vibrations, each in one conformer. The entropy of modes under about 100 cm⁻¹ is damped by Grimme's formula. All the methods share these terms.", "rates": "Transition-state theory from the free reactants over each saddle, with Eckart's tunnelling. That is in series with their meeting, as hard spheres 5 Å across, and with the products' parting, by detailed balance with such a meeting (or for a single product, with its falling apart at kT/h). They're forward rates, in the limit of high pressure, with any complex in a steady state. An error of 10 kJ/mol changes one eightfold at 300 °C. The shared entropies' error can be tenfold too, and isn't in the spread."}, "known_errors": ["Against measurements on small molecules, ωB97M-V missed three of our five marks. Its reaction enthalpies are off by 7 kJ/mol on average (8%) in 27 cases with no transition metal, which passed, and by 20 (24%) in 14 with one, which missed. Its 16 rates of abstraction are off threefold on average, which passed. Its 12 other rates are off twentyfold, and their changes between like cases by 106%, which missed. The worst are its only two of transition metals: Ti(NMe2)4 with NH3 is ten million times too slow, for no known reason, and Fe(CO)4 with H2, which changes spin, 20,000 times too fast. Its 20 activation energies are off by 7 kJ/mol (42%), which missed. In that order CCSD(T), which lacks that Ti case, is off by 6%, 16%, elevenfold, eightfold and 21%. Four more cases have no calculated rate. Nearly all the rates are of silanes and germanes, and none is of Mo, W, Ru, Rh or Ir, nor of an exchange between centres, a silylation, an addition to an oxo or a transfer of O.", "In 47 random cases with a rate, most of them small, a separate search from other random starts gave one over ten times higher in 1 (2%), by 300,000 times, and over ten times lower in 2.", "DFT refines only the potential's lowest saddle for a stage, unless that fails. "], "molecules": {"Al(CH3)2Cl": {"spin": "singlet", "reacting_bonds": ["Al–C 1.94 Å, order 1.10"], "charges_e": ["Al +0.58"], "dipole_D": 2.18, "symmetry_number": 2}, "SiH(CH3)3": {"spin": "singlet", "reacting_bonds": ["Si–H 1.49 Å, order 0.94"], "charges_e": ["Si +0.36"], "dipole_D": 0.64, "symmetry_number": 3}, "AlH(CH3)Cl": {"spin": "singlet", "reacting_bonds": ["Al–H 1.58 Å, order 0.95"], "charges_e": ["Al +0.55"], "dipole_D": 1.95, "symmetry_number": 1}, "Si(CH3)4": {"spin": "singlet", "reacting_bonds": ["Si–C 1.88 Å, order 1.12"], "charges_e": ["Si +0.39"], "dipole_D": 0.0, "symmetry_number": 12}}, "reaction_enthalpy_at_298_K_kJ_mol": {"ωB97M-V": 1.5, "PW6B95-D3(BJ)": 3.8, "PBE0-D3(BJ)": 2.5, "r²SCAN-D4": 3.6, "CCSD(T)": 1.8, "range": "2.3 kJ/mol, of values near zero", "signs": "too near zero to tell"}, "of_which_zero_point_kJ_mol": -1.1, "reaction_entropy_at_298_K_J_mol_K": -18.1, "ωB97M-V_reaction_free_energy_at_1_bar_kJ_mol": {"100 °C": 7.9, "200 °C": 9.2, "300 °C": 10.3, "400 °C": 11.3}, "paths": [{"whole_spin": "singlet", "tries": 128, "path": "The lowest found. A lower one may exist.", "stages": [{"saddle_between": "the reactants' complex and the products' complex, by descents on the potential, whose saddle is like this one", "imaginary_mode_cm-1": "262i", "enthalpy_over_the_free_reactants_at_298_K_kJ_mol": {"ωB97M-V": 93.1, "PW6B95-D3(BJ)": 85.6, "PBE0-D3(BJ)": 80.8, "r²SCAN-D4": 81.0, "CCSD(T)": 96.4, "range": "15.6 kJ/mol, 18% of their mean size", "signs": "agree"}, "of_which_zero_point_kJ_mol": 9.4, "entropy_at_298_K_J_mol_K": -187.8, "parting": ["Al–C 2.02 Å, order 0.75", "Si–H 1.72 Å, order 0.41"], "forming": ["Al–H 1.64 Å, order 0.48", "Si–C 2.43 Å, order 0.39"], "other_bonds_between_the_two": ["Al–Si 2.68 Å, order 0.27"], "charge_on_the_first_reactants_atoms_e": -0.1, "structure_Å": "Al 0.00 0.00 0.00; C 1.27 -0.82 1.22; H 0.76 -1.18 2.13; H 2.05 -0.10 1.54; H 1.78 -1.68 0.76; C -1.36 -1.31 -0.72; H -1.69 -1.28 0.35; H -1.13 -2.37 -0.91; H -2.26 -1.01 -1.27; Cl -1.07 1.76 0.54; C -0.65 1.08 -3.32; H -1.02 0.97 -4.34; H 0.15 1.84 -3.30; H -1.47 1.47 -2.70; Si -0.06 -0.54 -2.62; H 0.74 0.38 -1.41; C -1.11 -1.85 -3.48; H -2.20 -1.67 -3.41; H -0.83 -1.78 -4.55; H -0.90 -2.88 -3.16; C 1.68 -1.14 -2.99; H 1.73 -1.65 -3.97; H 1.99 -1.87 -2.22; H 2.40 -0.31 -2.97"}], "lowest_complexes_found": [{"what": "the reactants' complex", "enthalpy_over_the_free_reactants_at_298_K_kJ_mol": {"ωB97M-V": -37.9, "PW6B95-D3(BJ)": -41.7, "PBE0-D3(BJ)": -42.7, "r²SCAN-D4": -40.9, "range": "4.8 kJ/mol, 12% of their mean size", "signs": "agree"}, "entropy_at_298_K_J_mol_K": -153.6, "parting": ["Al–C 1.95 Å, order 1.09", "Si–H 1.52 Å, order 0.70"], "forming": ["Al–H 1.89 Å, order 0.22", "Si–C 3.89 Å, order 0.00"], "other_bonds_between_the_two": ["Al–Si 3.17 Å, order 0.12"], "charge_on_the_first_reactants_atoms_e": -0.17}]}], "rates": {"°C": [100, 200, 300, 400], "log10_rate_constant_cm3_per_molecule_and_s": {"ωB97M-V": [-29.3, -26.3, -24.4, -23.0], "PW6B95-D3(BJ)": [-28.2, -25.5, -23.7, -22.5], "PBE0-D3(BJ)": [-27.5, -25.0, -23.3, -22.1], "r²SCAN-D4": [-27.6, -25.0, -23.3, -22.1], "CCSD(T)": [-29.7, -26.7, -24.7, -23.3], "range": [2.2, 1.7, 1.4, 1.2]}, "ωB97M-V_log10_chance_per_collision": [-19.8, -16.9, -15.0, -13.7], "ωB97M-V_limited_at_300_°C_by": "a saddle", "ωB97M-V_tunnelling_factor_at_the_highest_saddle": [1.0, 1.0, 1.0, 1.0]}, "run_times": ["search over shapes, conformers and spins, with the learned potential OrbMol-v2, 4 runs (7 to 17 atoms): 17 to 30 s each on 4 vCPUs (AMD EPYC, Intel Xeon).", "ωB97X-D3(BJ) relaxations and vibrations, and single points in four functionals, in PySCF, 3 runs (7 to 14 atoms): 58 to 213 s each on 4 vCPUs (AMD EPYC).", "ωB97X-D3(BJ) relaxations and vibrations, and single points in four functionals, in PySCF (17 atoms): 282 s on 8 vCPUs (AMD EPYC).", "search for a reaction's path, with the learned potential OrbMol-v2, 2 runs (24 atoms): 849 to 1,022 s each on 16 vCPUs (AMD EPYC).", "ωB97X-D3(BJ) saddle search and vibrations, and single points in four functionals, in PySCF (24 atoms): 2,032 s on 8 vCPUs (AMD EPYC).", "ωB97X-D3(BJ) relaxation of a complex, its vibrations, and single points in four functionals, in PySCF (24 atoms): 1,687 s on 8 vCPUs (AMD EPYC).", "CCSD(T) in a triple-zeta basis, and MP2 in that and a quadruple-zeta one, in PySCF (24 atoms): 7,139 s on 32 vCPUs (AMD EPYC).", "CCSD(T) in a triple-zeta basis, and MP2 in that and a quadruple-zeta one, in PySCF, 2 runs (10 to 14 atoms): 167 to 525 s each on 8 vCPUs (AMD EPYC, Intel Xeon).", "CCSD(T) in a triple-zeta basis, and MP2 in that and a quadruple-zeta one, in PySCF (7 atoms): 56 s on 4 vCPUs (AMD EPYC).", "CCSD(T) in a triple-zeta basis, and MP2 in that and a quadruple-zeta one, in PySCF (17 atoms): 1,135 s on 16 vCPUs (AMD EPYC)."]}